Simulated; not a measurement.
{"formula": "Sr2Ga2SiO7", "space_group": "P2_1", "property": "orbital make-up of the electronic states", "method": {"name": "r²SCAN, with Löwdin's projections of the states", "program": "our DFT code", "known_error": "In our tests on 61 crystals, our DFT code and VASP agreed within 0.05 eV on a centre and 1 point on a share nine times in ten, but another choice of orbitals often changes a share by 10 to 60% of itself, and typically moves a centre by 0.1 eV, or by 0.3 for an early metal's d and 0.7 for a metal's p."}, "notes": ["Our DFT code projects the states on free atoms' orbitals, made orthogonal by Löwdin's method, and our own script averages over energy, so counts and shares are approximate.", "A shell's centre is the mean energy of the middle 80% of its filled states, over all its element's atoms, and its marks are the means around their 10% and 90% points. Its count includes its share of the bonds, so a formally empty shell has one too.", "What a shell has below the lowest energy that is counted, as in the 2s bands of N, O and F, is left out, so its count can be short.", "Energies are from the valence-band top, and states are counted down to −12 eV, or −17 for Ga 4s. A shell may have gaps between its marks, so its centre is a mean and needn't be a level. Weight in a distant band can pull a mark far out, and the centre too.", "The shares of the highest filled and the lowest empty state are means over any states that are degenerate with them. Those within 0.3 eV can differ, since a flatter band nearby can outweigh that state.", "The empty d shell of Sr is projected on for the shares, and not for the counts.", "The d shell of Sr is wide enough to take in part of the neighbours' states, so its weight in the filled states can be too high.", "The remaining notes are on the crystal's structure and ground state.", "The gap in r²SCAN is typically 20 to 30% too narrow, by our tests."], "caution": "Some of these results are doubtful; see the notes after them.", "values": {"filled_shells": {"Ga 4s": {"electrons_per_atom": 0.5, "centre_eV": -5.33, "lower_mark_eV": -8.5, "upper_mark_eV": -3.2}, "Ga 4p": {"electrons_per_atom": 0.8, "centre_eV": -3.08, "lower_mark_eV": -5.2, "upper_mark_eV": -1.5}, "Si 3p": {"electrons_per_atom": 0.9, "centre_eV": -3.92, "lower_mark_eV": -5.4, "upper_mark_eV": -2.0}, "O 2p": {"electrons_per_atom": 5.1, "centre_eV": -2.04, "lower_mark_eV": -4.8, "upper_mark_eV": -0.5}}, "shares_within_0.3_eV_of_the_valence_band_top_percent": {"O 2p": 92, "Sr 4d": 3, "Ga 4p": 1, "the rest": 4}, "shares_within_0.3_eV_of_the_conduction_band_bottom_percent": {"Ga 4s": 17, "O 2p": 10, "Sr 4d": 2, "Ga 4p": 1, "the rest": 70}, "shares_of_the_highest_filled_state_percent": {"O 2p": 95, "Sr 4d": 2, "the rest": 3}, "shares_of_the_lowest_empty_state_percent": {"Ga 4s": 16, "O 2p": 7, "Sr 4d": 2, "the rest": 74}}, "structure": {"cell": {"a": 5.315, "b": 7.971, "c": 7.98, "beta": 90.33}, "sites": [["Sr", "2a", -0.0002, 0, 0.4043], ["Sr", "2a", 0.0168, 0.3218, 0.0779], ["Ga", "2a", 0.4714, 0.5239, 0.893], ["Ga", "2a", 0.4982, 0.6654, 0.2556], ["Si", "2a", 0.4515, 0.8078, 0.6088], ["O", "2a", 0.194, 0.0238, 0.1134], ["O", "2a", 0.2477, 0.3069, 0.3954], ["O", "2a", 0.2985, 0.3342, 0.8189], ["O", "2a", 0.3015, 0.5823, 0.087], ["O", "2a", 0.3097, 0.7487, 0.433], ["O", "2a", 0.3195, 0.9904, 0.6499], ["O", "2a", 0.3288, 0.6826, 0.7486]], "relaxed_in": "r²SCAN", "starting_structure": "a guess, made by putting other elements into another crystal's structure, and relaxing or resizing it with learned potentials"}, "ground_state": {"method": "r²SCAN", "program": "our DFT code", "energy_above_hull_meV_per_atom": 0, "magnetic_order": "none"}, "notes_on_the_results": {"notes": ["The rest of the states lies in shells that aren't named, such as most elements' outer s, or in no orbital, as between the atoms. At the conduction-band bottom it is so large that the named shells are a poor description. Most metals' empty p shells aren't projected on, so their neighbours' counts and shares take in part of that weight."]}, "run_times": {"this_property": ["Our DFT code, r²SCAN single point with density of states, 2 runs (24 atoms, 80 k-points, 539-point k-mesh for the density of states): 96 s to 1.7 min each on 16 vCPUs (AMD EPYC).", "Of these, the runs added for the analysis of the shells (methods run: r²SCAN) used 27 vCPU-minutes.", "Of these, the runs added for the analysis of the band edges (methods run: r²SCAN) used 26 vCPU-minutes.", "A calculation may also rest on runs that weren't added for it."]}}